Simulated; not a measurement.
{"material": "P-4m2 AlInP₂(100) [zincblende (110)] on Pnma TaVO₅(100)", "family": "junctions of semiconductors and insulators", "design": {"substrate": "TaVO5", "film": "AlInP2", "fit": 1}, "method": "One abrupt interface between two stoichiometric slabs in vacuum, at 0 K, with the film strained to the substrate. Indices are on the axes of each space group's standard setting. Each crystal was relaxed beforehand in r²SCAN+rVV10 in VASP. The learned potential PET-MAD ranked its faces and endings, and with D3 chose the arrangement, and but for magnetic metals and some other magnets set the film's thinning and inner displacements and each slab's far face, which DFT holds as they are. r²SCAN+rVV10 in our DFT code (PAW, 480 eV, dipole correction) relaxed up to 6 Å on each side of the interface, and the same atoms of each slab alone, for up to three pairs of endings. The values are those of the pair with the highest work of separation less the cost of its two cuts, which is the potential's less what the bare slabs gain in DFT. Band edges are those of the unstrained bulk crystals in HSE06, plus any spin–orbit shift from r²SCAN in VASP, lined up by the atoms' potentials in each slab's middle, and followed to the interface along any field there.", "check_against_measurements": {"summary": "The valence offsets were compared with published measurements on 103 pairs, whatever face was measured, and the conduction offsets on 40, many of them derived from measured gaps. They were 0.91 and 0.93 eV off (root mean square). Half of the valence offsets were within 0.38 eV, but 19 missed by over 1 eV, and the worst by 3.9 eV. Sorted afterwards, those with a face that is said to be made neutral by a partly filled plane, or with a warning of a field, did no better than predicting no change, and those with a gap of over 6 eV were about 1.2 eV off. The work and the dipole are unchecked. About a fifth of the library was added after this comparison: most of its magnets, ordered alloys and semimetals, every crystal of over 24 atoms, and those with Pr, Nd or a noble gas.", "properties": {"valence offset": {"bar": "missed, with a mean error in a change of 0.92 eV, against a bar of 0.35 and 1.76 for predicting no change", "least_change_taken_as_resolved": "0.95 eV"}, "conduction offset": {"bar": "missed, with a mean error in a change of 0.70 eV, against a bar of 0.35 and 1.42 for predicting no change", "least_change_taken_as_resolved": "0.95 eV"}}}, "warnings": ["Under this face, AlInP₂'s ordered cell has planes with unlike shares of In and Al, where a random alloy's are alike. So its bare levels and the values belong to this ordering and ending, and needn't be the alloy's.", "Only those faces of TaVO₅ that have small cells were tried, so it may have one of lower energy.", "AlInP₂ is a small ordered cell, which stands for a crystal whose mixed atoms are usually disordered. Its gap and band edges may differ from a random one's by a few tenths of an eV.", "Nothing tests how far the two crystals would react in time, or whether this interface could be grown. Other faces, endings or oxygen contents can give very different values."], "caution": "Some of these results are doubtful; see the notes after them.", "substrate": {"formula": "TaVO5", "space_group": "Pnma", "lattice_lengths_A": [11.886, 5.54, 6.951], "face": "(100)", "cells_in_the_ending": 1, "outer_planes_before_relaxing": "O, V at 1.7 Å, O₂ at 2.1 Å, TaO at 2.7 Å", "on_the_relaxed_bare_face": "each element's outermost atom lies at a depth of 0.0 Å for O, 1.5 Å for V and 2.8 Å for Ta", "hse06_gap_eV": 3.5, "r2scan_rvv10_gap_without_spin_orbit_coupling_eV": 2.52, "spin_orbit_coupling_included": true, "bare_ionisation_energy_eV": 9.42, "bare_electron_affinity_eV": 5.92}, "film": {"formula": "AlInP2", "space_group": "P-4m2", "lattice_lengths_A": [4.0, 4.0, 5.688], "face": "(100)", "cells_in_the_ending": 1, "outer_planes_before_relaxing": "AlP, InP at 2.0 Å", "on_the_relaxed_bare_face": "each element's outermost atom lies at a depth of 0.0 Å for P, 0.6 Å for Al and 2.1 Å for In", "note": "The lattice lengths are the unstrained crystal's, and the bare levels the strained film's.", "hse06_gap_eV": 2.19, "r2scan_rvv10_gap_without_spin_orbit_coupling_eV": 1.84, "spin_orbit_coupling_included": true, "bare_ionisation_energy_eV": 5.99, "bare_electron_affinity_eV": 3.81}, "fit": "5 cells of AlInP₂(100) on 3 of TaVO₅(100), with [001] along [010], in 115.5 Å² and 268 atoms; the film is strained by +4.3% and −2.6% in the plane and +0.2% along its normal", "values": {"valence_offset_eV": 3.01, "conduction_offset_eV": 1.7, "work_of_separation_J_per_m2": 0.71, "shortest_distance_across_A": 1.8, "interface_dipole_eV": -0.41, "alignment": "staggered (type II), with the lower conduction edge in TaVO₅ and the higher valence edge in AlInP₂"}, "standard_errors": {"valence_offset_eV": 0.2, "conduction_offset_eV": 0.2, "interface_dipole_eV": 0.2}, "definitions": {"valence_offset_eV": "The film's valence edge less the substrate's.", "conduction_offset_eV": "The film's conduction edge less the substrate's.", "work_of_separation_J_per_m2": "The energy to part the interface into two relaxed slabs, with the film still strained.", "shortest_distance_across_A": "The shortest distance between an atom of the substrate and one of the film.", "interface_dipole_eV": "How far joining raises the film's levels against the substrate's, from where a common vacuum level puts them.", "standard_errors": "Rough allowances for tied endings, a field in a slab, charge in r²SCAN's bands or a semimetal's gap on the k-mesh. They aren't statistical, and leave out the method's own error."}, "search": ["the learned potential PET-MAD, with D3's dispersion, relaxed 32 placings of 2 pairs of endings, and has a work of separation of 0.86 J/m² for this one", "TaVO₅ ends, before relaxing and in one cell of its face, in O, V at 1.7 Å, O₂ at 2.1 Å, TaO at 2.7 Å", "AlInP₂ ends, before relaxing and in one cell of its face, in AlP, InP at 2.0 Å", "AlInP₂'s indices are on its ordered cell's axes, and its (100) is the (110) face of its parent zincblende"], "other_endings": ["in the same DFT with AlInP₂ ending in InP, AlP at 2.0 Å, which ranks 0.35 J/m² behind: valence offset +3.18 eV, conduction offset +1.87 eV, dipole −0.45 eV and work of separation 0.36 J/m², with a bare ionisation energy of 5.79 eV for AlInP₂ and In–O nearest across (its joined cell's furthest atom, of O, moved 0.63 Å; less sure, for charge in r²SCAN's own bands)"], "bonding": "shortest distance across 1.80 Å (Al–O, the film's atom first); contacts within 1.17 times their covalent radii and 0.7 Å of both atoms' shortest: Al–O 2.6 per nm² at 1.80–1.82 Å", "structure": {"cell_A": [[5.54, 0.0, 0.0], [0.0, 20.853, 0.0], [0.0, 0.0, 57.6]], "symbols": "O V O O O Ta O O Ta O O O V O O V O O O Ta O O Ta O O O V O O V O O O Ta O O Ta O O O V O O V O O O Ta O O Ta O O O V O O V O O O Ta O O Ta O O O V O O V O O O Ta O O Ta O O O V O O V O O O Ta O O Ta O O O V O O V O O O Ta O O Ta O O O V O O V O O O Ta O O Ta O O O V O O V O O O Ta O O Ta O O O V O O V O O O Ta O O Ta O O O V O O V O O O Ta O O Ta O O O V O In P Al P In P Al P In P Al P In P Al P In P Al P In P Al P In P Al P In P Al P In P Al P In P Al P In P Al P In P Al P In P Al P In P Al P In P Al P In P Al P In P Al P In P Al P In P Al P In P Al P In P Al P In P Al P In P Al P In P Al P In P Al P", "substrate_atoms": 168, "positions_from_the_learned_potential_A": [[4.16, 6.66, 6.96], [4.14, 0.3, 8.42], [0.03, 1.33, 8.65], [2.7, 1.31, 8.62], [4.15, 5.91, 9.59], [1.38, 2.15, 9.73], [0.05, 3.51, 10.15], [2.74, 3.49, 10.13], [4.15, 4.49, 10.88], [1.39, 1.11, 11.23], [5.53, 5.71, 11.89], [2.74, 5.68, 11.88], [1.38, 6.56, 12.2], [4.15, 3.55, 12.67], [1.38, 0.18, 13.79], [4.15, 3.28, 14.37], [0.01, 2.4, 14.76], [2.76, 2.4, 14.76], [4.15, 4.74, 15.26], [1.38, 1.1, 15.52], [0.0, 0.0, 16.21], [2.77, 0.0, 16.21], [4.15, 5.85, 16.91], [1.38, 2.21, 17.16], [5.53, 4.56, 17.66], [2.78, 4.56, 17.66], [1.38, 3.67, 18.05], [4.15, 6.77, 18.63], [1.38, 3.3, 19.73], [4.15, 0.19, 20.32], [0.01, 1.08, 20.71], [2.76, 1.08, 20.71], [4.15, 5.68, 21.2], [1.38, 2.38, 21.46], [0.0, 3.48, 22.16], [2.77, 3.48, 22.16], [4.15, 4.57, 22.85], [1.38, 1.27, 23.11], [5.53, 5.87, 23.6], [2.78, 5.87, 23.6], [1.38, 6.76, 23.99], [4.15, 3.65, 24.58], [1.38, 0.05, 25.75], [4.35, 3.1, 26.14], [0.36, 2.49, 26.32], [3.19, 1.96, 26.46], [4.1, 4.56, 27.17], [1.51, 1.1, 27.33], [5.5, 0.46, 28.22], [2.76, 0.07, 28.33], [4.16, 5.66, 28.63], [1.7, 2.72, 28.53], [0.06, 4.68, 29.6], [2.87, 4.82, 29.84], [1.49, 3.73, 29.84], [1.28, 2.73, 31.2], [4.16, 13.61, 6.96], [4.14, 7.25, 8.42], [0.03, 8.28, 8.65], [2.7, 8.26, 8.62], [4.15, 12.87, 9.59], [1.38, 9.1, 9.73], [0.05, 10.46, 10.15], [2.74, 10.44, 10.13], [4.15, 11.44, 10.88], [1.39, 8.06, 11.23], [5.53, 12.66, 11.89], [2.74, 12.63, 11.88], [1.38, 13.51, 12.2], [4.15, 10.5, 12.67], [1.38, 7.13, 13.79], [4.15, 10.23, 14.37], [0.01, 9.35, 14.76], [2.76, 9.35, 14.76], [4.15, 11.7, 15.26], [1.38, 8.05, 15.52], [0.0, 6.95, 16.21], [2.77, 6.95, 16.21], [4.15, 12.8, 16.91], [1.38, 9.16, 17.16], [5.53, 11.51, 17.66], [2.78, 11.51, 17.66], [1.38, 10.62, 18.05], [4.15, 13.72, 18.63], [1.38, 10.25, 19.73], [4.15, 7.15, 20.32], [0.01, 8.03, 20.71], [2.76, 8.03, 20.71], [4.15, 12.63, 21.2], [1.38, 9.33, 21.46], [0.0, 10.43, 22.16], [2.77, 10.43, 22.16], [4.15, 11.53, 22.85], [1.38, 8.22, 23.11], [5.53, 12.82, 23.6], [2.78, 12.82, 23.6], [1.38, 13.71, 23.99], [4.15, 10.6, 24.58], [1.37, 7.09, 25.73], [4.16, 10.16, 26.2], [5.54, 9.31, 26.62], [2.79, 9.31, 26.62], [4.18, 11.81, 26.92], [1.38, 7.98, 27.42], [5.51, 6.97, 28.22], [2.8, 6.92, 28.16], [4.21, 12.75, 28.49], [1.42, 9.27, 28.93], [0.18, 11.75, 29.3], [2.99, 11.56, 29.47], [1.49, 10.75, 29.77], [1.31, 10.44, 31.41], [4.16, 20.57, 6.96], [4.14, 14.2, 8.42], [0.03, 15.23, 8.65], [2.7, 15.21, 8.62], [4.15, 19.82, 9.59], [1.38, 16.05, 9.73], [0.05, 17.42, 10.15], [2.74, 17.4, 10.13], [4.15, 18.39, 10.88], [1.39, 15.01, 11.23], [5.53, 19.61, 11.89], [2.74, 19.58, 11.88], [1.38, 20.47, 12.2], [4.15, 17.45, 12.67], [1.38, 14.08, 13.79], [4.15, 17.18, 14.37], [0.01, 16.3, 14.76], [2.76, 16.3, 14.76], [4.15, 18.65, 15.26], [1.38, 15.0, 15.52], [0.0, 13.9, 16.21], [2.77, 13.9, 16.21], [4.15, 19.75, 16.91], [1.38, 16.11, 17.16], [5.53, 18.46, 17.66], [2.78, 18.46, 17.66], [1.38, 17.57, 18.05], [4.15, 20.68, 18.63], [1.38, 17.2, 19.73], [4.15, 14.1, 20.32], [0.01, 14.98, 20.71], [2.76, 14.98, 20.71], [4.15, 19.58, 21.2], [1.38, 16.28, 21.46], [0.0, 17.38, 22.16], [2.77, 17.38, 22.16], [4.15, 18.48, 22.85], [1.38, 15.17, 23.11], [5.53, 19.77, 23.6], [2.78, 19.77, 23.6], [1.38, 20.66, 23.99], [4.15, 17.56, 24.58], [1.41, 14.18, 25.73], [4.23, 17.28, 26.24], [0.12, 16.5, 26.67], [2.91, 16.38, 26.74], [4.22, 18.94, 26.94], [1.43, 15.1, 27.44], [5.49, 14.14, 28.18], [2.77, 13.97, 28.22], [4.31, 19.82, 28.57], [1.5, 16.31, 29.07], [0.45, 18.87, 29.07], [3.25, 18.53, 29.53], [1.64, 17.87, 29.77], [1.32, 18.01, 31.41], [2.5, 16.61, 50.1], [1.23, 18.69, 50.64], [0.13, 18.69, 48.55], [4.44, 16.61, 48.52], [2.9, 16.61, 46.47], [1.41, 18.69, 46.51], [0.15, 18.69, 44.49], [4.47, 16.6, 44.49], [2.91, 16.61, 42.49], [1.44, 18.7, 42.49], [0.15, 18.69, 40.49], [4.47, 16.6, 40.49], [2.91, 16.61, 38.48], [1.44, 18.7, 38.48], [0.15, 18.74, 36.47], [4.45, 16.63, 36.48], [2.89, 16.65, 34.41], [1.47, 18.75, 34.53], [0.1, 18.56, 32.6], [4.29, 16.57, 32.34], [2.5, 20.78, 50.1], [1.23, 2.01, 50.64], [0.13, 2.01, 48.55], [4.44, 20.78, 48.52], [2.9, 20.78, 46.47], [1.41, 2.01, 46.51], [0.15, 2.01, 44.49], [4.47, 20.78, 44.49], [2.91, 20.78, 42.49], [1.44, 2.02, 42.49], [0.15, 2.01, 40.49], [4.47, 20.78, 40.49], [2.91, 20.78, 38.48], [1.44, 2.02, 38.48], [0.15, 1.97, 36.45], [4.41, 20.78, 36.4], [3.06, 20.77, 34.13], [1.48, 1.95, 34.48], [0.17, 2.1, 32.49], [4.62, 20.75, 32.06], [2.5, 4.1, 50.1], [1.23, 6.18, 50.64], [0.13, 6.18, 48.55], [4.44, 4.1, 48.52], [2.9, 4.1, 46.47], [1.41, 6.18, 46.51], [0.15, 6.18, 44.49], [4.47, 4.09, 44.49], [2.91, 4.1, 42.49], [1.44, 6.19, 42.49], [0.15, 6.18, 40.49], [4.47, 4.09, 40.49], [2.91, 4.1, 38.48], [1.44, 6.19, 38.48], [0.12, 6.2, 36.5], [4.46, 4.09, 36.49], [2.87, 4.06, 34.46], [1.49, 6.22, 34.58], [5.32, 6.25, 32.98], [4.41, 4.15, 32.51], [2.5, 8.27, 50.1], [1.23, 10.35, 50.64], [0.13, 10.35, 48.55], [4.44, 8.27, 48.52], [2.9, 8.27, 46.47], [1.41, 10.35, 46.51], [0.15, 10.35, 44.49], [4.47, 8.26, 44.49], [2.91, 8.27, 42.49], [1.44, 10.36, 42.49], [0.15, 10.35, 40.49], [4.47, 8.26, 40.49], [2.91, 8.27, 38.48], [1.44, 10.36, 38.48], [0.11, 10.37, 36.51], [4.43, 8.28, 36.47], [2.93, 8.32, 34.36], [1.43, 10.36, 34.58], [0.04, 10.37, 32.67], [4.38, 8.28, 32.28], [2.5, 12.44, 50.1], [1.23, 14.52, 50.64], [0.13, 14.52, 48.55], [4.44, 12.44, 48.52], [2.9, 12.44, 46.47], [1.41, 14.52, 46.51], [0.15, 14.52, 44.49], [4.47, 12.43, 44.49], [2.91, 12.44, 42.49], [1.44, 14.53, 42.49], [0.15, 14.52, 40.49], [4.47, 12.43, 40.49], [2.91, 12.44, 38.48], [1.44, 14.53, 38.48], [0.11, 14.54, 36.5], [4.42, 12.45, 36.46], [2.89, 12.43, 34.35], [1.45, 14.54, 34.56], [5.3, 14.56, 32.93], [4.4, 12.48, 32.32]], "relaxed_positions_A": [[4.16, 6.66, 6.96], [4.14, 0.3, 8.42], [0.03, 1.33, 8.65], [2.7, 1.31, 8.62], [4.15, 5.91, 9.59], [1.38, 2.15, 9.73], [0.05, 3.51, 10.15], [2.74, 3.49, 10.13], [4.15, 4.49, 10.88], [1.39, 1.11, 11.23], [5.53, 5.71, 11.89], [2.74, 5.68, 11.88], [1.38, 6.56, 12.2], [4.15, 3.55, 12.67], [1.38, 0.18, 13.79], [4.15, 3.28, 14.37], [0.01, 2.4, 14.76], [2.76, 2.4, 14.76], [4.15, 4.74, 15.26], [1.38, 1.1, 15.52], [0.0, 0.0, 16.21], [2.77, 0.0, 16.21], [4.15, 5.85, 16.91], [1.38, 2.21, 17.16], [5.53, 4.56, 17.66], [2.78, 4.56, 17.66], [1.38, 3.67, 18.05], [4.15, 6.77, 18.63], [1.38, 3.3, 19.73], [4.15, 0.19, 20.32], [0.01, 1.08, 20.71], [2.76, 1.08, 20.71], [4.15, 5.68, 21.2], [1.38, 2.38, 21.46], [0.0, 3.48, 22.16], [2.77, 3.48, 22.16], [4.15, 4.57, 22.85], [1.38, 1.27, 23.11], [5.53, 5.87, 23.6], [2.78, 5.87, 23.6], [1.38, 6.76, 23.99], [4.15, 3.65, 24.58], [1.39, 0.05, 25.73], [4.36, 3.08, 26.15], [0.38, 2.47, 26.29], [3.21, 1.92, 26.45], [4.12, 4.5, 27.22], [1.52, 1.1, 27.35], [5.5, 0.45, 28.2], [2.75, 0.05, 28.35], [4.16, 5.65, 28.64], [1.7, 2.71, 28.5], [0.08, 4.68, 29.63], [2.9, 4.8, 29.89], [1.51, 3.74, 29.83], [1.32, 2.73, 31.17], [4.16, 13.61, 6.96], [4.14, 7.25, 8.42], [0.03, 8.28, 8.65], [2.7, 8.26, 8.62], [4.15, 12.87, 9.59], [1.38, 9.1, 9.73], [0.05, 10.46, 10.15], [2.74, 10.44, 10.13], [4.15, 11.44, 10.88], [1.39, 8.06, 11.23], [5.53, 12.66, 11.89], [2.74, 12.63, 11.88], [1.38, 13.51, 12.2], [4.15, 10.5, 12.67], [1.38, 7.13, 13.79], [4.15, 10.23, 14.37], [0.01, 9.35, 14.76], [2.76, 9.35, 14.76], [4.15, 11.7, 15.26], [1.38, 8.05, 15.52], [0.0, 6.95, 16.21], [2.77, 6.95, 16.21], [4.15, 12.8, 16.91], [1.38, 9.16, 17.16], [5.53, 11.51, 17.66], [2.78, 11.51, 17.66], [1.38, 10.62, 18.05], [4.15, 13.72, 18.63], [1.38, 10.25, 19.73], [4.15, 7.15, 20.32], [0.01, 8.03, 20.71], [2.76, 8.03, 20.71], [4.15, 12.63, 21.2], [1.38, 9.33, 21.46], [0.0, 10.43, 22.16], [2.77, 10.43, 22.16], [4.15, 11.53, 22.85], [1.38, 8.22, 23.11], [5.53, 12.82, 23.6], [2.78, 12.82, 23.6], [1.38, 13.71, 23.99], [4.15, 10.6, 24.58], [1.38, 7.1, 25.69], [4.17, 10.18, 26.23], [5.55, 9.31, 26.63], [2.8, 9.3, 26.65], [4.2, 11.8, 26.99], [1.39, 7.98, 27.44], [5.5, 6.93, 28.16], [2.78, 6.86, 28.11], [4.21, 12.73, 28.59], [1.41, 9.15, 28.97], [0.22, 11.68, 29.26], [3.02, 11.43, 29.43], [1.51, 10.68, 29.76], [1.34, 10.43, 31.39], [4.16, 20.57, 6.96], [4.14, 14.2, 8.42], [0.03, 15.23, 8.65], [2.7, 15.21, 8.62], [4.15, 19.82, 9.59], [1.38, 16.05, 9.73], [0.05, 17.42, 10.15], [2.74, 17.4, 10.13], [4.15, 18.39, 10.88], [1.39, 15.01, 11.23], [5.53, 19.61, 11.89], [2.74, 19.58, 11.88], [1.38, 20.47, 12.2], [4.15, 17.45, 12.67], [1.38, 14.08, 13.79], [4.15, 17.18, 14.37], [0.01, 16.3, 14.76], [2.76, 16.3, 14.76], [4.15, 18.65, 15.26], [1.38, 15.0, 15.52], [0.0, 13.9, 16.21], [2.77, 13.9, 16.21], [4.15, 19.75, 16.91], [1.38, 16.11, 17.16], [5.53, 18.46, 17.66], [2.78, 18.46, 17.66], [1.38, 17.57, 18.05], [4.15, 20.68, 18.63], [1.38, 17.2, 19.73], [4.15, 14.1, 20.32], [0.01, 14.98, 20.71], [2.76, 14.98, 20.71], [4.15, 19.58, 21.2], [1.38, 16.28, 21.46], [0.0, 17.38, 22.16], [2.77, 17.38, 22.16], [4.15, 18.48, 22.85], [1.38, 15.17, 23.11], [5.53, 19.77, 23.6], [2.78, 19.77, 23.6], [1.38, 20.66, 23.99], [4.15, 17.56, 24.58], [1.41, 14.17, 25.69], [4.24, 17.29, 26.27], [0.12, 16.48, 26.66], [2.91, 16.36, 26.75], [4.23, 18.9, 27.03], [1.43, 15.08, 27.47], [5.49, 14.11, 28.18], [2.76, 13.93, 28.22], [4.32, 19.83, 28.67], [1.49, 16.25, 29.06], [0.47, 18.85, 29.09], [3.25, 18.48, 29.54], [1.65, 17.83, 29.77], [1.34, 17.92, 31.4], [2.48, 16.61, 50.0], [1.21, 18.7, 50.54], [0.1, 18.7, 48.45], [4.42, 16.61, 48.42], [2.88, 16.61, 46.37], [1.39, 18.7, 46.41], [0.13, 18.7, 44.39], [4.44, 16.61, 44.39], [2.89, 16.62, 42.39], [1.41, 18.7, 42.39], [0.13, 18.7, 40.39], [4.44, 16.61, 40.39], [2.89, 16.62, 38.38], [1.41, 18.7, 38.38], [0.13, 18.73, 36.39], [4.44, 16.63, 36.36], [2.89, 16.64, 34.31], [1.46, 18.74, 34.43], [0.06, 18.52, 32.53], [4.26, 16.55, 32.19], [2.48, 20.78, 50.0], [1.21, 2.02, 50.54], [0.1, 2.02, 48.45], [4.42, 20.78, 48.42], [2.88, 20.78, 46.37], [1.39, 2.02, 46.41], [0.13, 2.01, 44.39], [4.44, 20.78, 44.39], [2.89, 20.79, 42.39], [1.41, 2.02, 42.39], [0.13, 2.01, 40.39], [4.44, 20.78, 40.39], [2.89, 20.79, 38.38], [1.41, 2.02, 38.38], [0.13, 1.96, 36.37], [4.39, 20.78, 36.28], [3.05, 20.74, 34.03], [1.46, 1.92, 34.38], [0.16, 2.06, 32.4], [4.62, 20.72, 31.86], [2.48, 4.1, 50.0], [1.21, 6.19, 50.54], [0.1, 6.19, 48.45], [4.42, 4.1, 48.42], [2.88, 4.1, 46.37], [1.39, 6.19, 46.41], [0.13, 6.18, 44.39], [4.44, 4.1, 44.39], [2.89, 4.1, 42.39], [1.41, 6.19, 42.39], [0.13, 6.18, 40.39], [4.44, 4.1, 40.39], [2.89, 4.1, 38.38], [1.41, 6.19, 38.38], [0.1, 6.21, 36.42], [4.45, 4.08, 36.38], [2.82, 4.06, 34.39], [1.46, 6.22, 34.47], [5.31, 6.3, 32.86], [4.43, 4.14, 32.48], [2.48, 8.27, 50.0], [1.21, 10.36, 50.54], [0.1, 10.36, 48.45], [4.42, 8.27, 48.42], [2.88, 8.27, 46.37], [1.39, 10.36, 46.41], [0.13, 10.36, 44.39], [4.44, 8.27, 44.39], [2.89, 8.27, 42.39], [1.41, 10.36, 42.39], [0.13, 10.36, 40.39], [4.44, 8.27, 40.39], [2.89, 8.27, 38.38], [1.41, 10.36, 38.38], [0.1, 10.38, 36.43], [4.41, 8.28, 36.35], [2.92, 8.33, 34.25], [1.41, 10.38, 34.48], [-0.0, 10.39, 32.58], [4.34, 8.29, 32.11], [2.48, 12.44, 50.0], [1.21, 14.53, 50.54], [0.1, 14.53, 48.45], [4.42, 12.44, 48.42], [2.88, 12.44, 46.37], [1.39, 14.53, 46.41], [0.13, 14.53, 44.39], [4.44, 12.44, 44.39], [2.89, 12.45, 42.39], [1.41, 14.53, 42.39], [0.13, 14.53, 40.39], [4.44, 12.44, 40.39], [2.89, 12.45, 38.38], [1.41, 14.53, 38.38], [0.1, 14.53, 36.41], [4.4, 12.45, 36.33], [2.89, 12.45, 34.23], [1.43, 14.54, 34.45], [5.3, 14.56, 32.82], [4.38, 12.51, 32.12]], "largest_force_eV_per_A": 0.078}, "notes_on_the_results": {"warnings": ["In r²SCAN's narrower gaps the two crystals' bands overlap, so charge that passes between them may make the offsets too small."]}, "run_times": ["structure search with the learned potential PET-MAD and D3 (268 atoms): 844 s on 16 vCPUs (AMD EPYC).", "r²SCAN+rVV10 potentials and edges of a bulk crystal in our DFT code, 2 runs (4 to 28 atoms): 5 to 12 s each on 16 vCPUs (AMD EPYC, Intel Xeon).", "HSE06 band edges of a bulk crystal in our DFT code (28 atoms): 8 s on 60 vCPUs (AMD EPYC).", "HSE06 band edges of a bulk crystal in our DFT code (4 atoms): 7 s on 16 vCPUs (AMD EPYC).", "r²SCAN+rVV10 relaxation of a slab in our DFT code, 2 runs (268 atoms): 856 to 1,356 s each on 60 vCPUs (Intel Xeon).", "r²SCAN+rVV10 single point of a slab in our DFT code, 2 runs (268 atoms): 259 to 379 s each on 60 vCPUs (AMD EPYC, Intel Xeon).", "r²SCAN+rVV10 relaxation of a slab in our DFT code, 3 runs (100 to 168 atoms): 136 to 252 s each on 16 vCPUs (AMD EPYC, Intel Xeon).", "r²SCAN+rVV10 single point of a slab in our DFT code, 3 runs (100 to 168 atoms): 59 to 180 s each on 16 vCPUs (Intel Xeon)."]}